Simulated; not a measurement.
{"subject": "Diffusion of Cu in place of N, with one N vacancy, along the Σ13 (510)[001] symmetric tilt boundary of TiN (rock salt)", "series": ["Vacancies, alone or with a guest, diffusing along the Σ13 (510)[001] symmetric tilt boundary of TiN (rock salt), in which the moving element changes", "Diffusion of Cu in place of N, with one N vacancy, along grain boundaries of TiN (rock salt), in which the boundary changes"], "method": "Plane-wave PAW r²SCAN, at a cutoff of 510 eV, with no spin–orbit coupling, zero-point energy, tunnelling or entropy. The periodic cell has 232 sites and one defect, 8.5 Å from its images. Its size is fixed, as are the atoms at its second boundary, 13.3 Å away. The perfect crystal's cell has 128 sites, and meshes that are about as dense. A learned potential proposed the defect's forms and the hops between them, some of several atoms at once, within about 4.5 Å of the boundary. An optimiser of ours then relaxed on r²SCAN's forces the forms that might be lowest, and the forms and saddles of the lowest routes, aiming at 0.03 eV/Å, on 4 k-points and with a Gaussian smearing of 0.25 eV. Those runs had no spin. It passed by those of the host's hops that the potential, corrected by the case's DFT results, put about 0.3 eV or more under their route's top. For some lesser hop it found only a path that stays under the route's top, and no saddle. Hops in which atoms pass from site to site in a ring round the cell were left out. Each relaxed hop was traced from end to end, in steps that move no atom by more than about 1 Å, so a short one may have no points but its ends and its top. No frequencies were calculated. Each energy is a single point on 24 k-points, with a search for lower electronic states, extrapolated from a smearing of 0.15 eV. There the program solves a few k-points and interpolates to the rest, and the search's trials take a coarser mesh. The other methods are such single points on r²SCAN's deciding structures, on 24 k-points, scaled to their own volume of TiN: PBEsol (480 eV, lengths × 0.9931) and RPBE (480 eV, lengths × 1.01). Lengths, charges and moments are r²SCAN's. A route is a chain of hops that carries Cu on without end, at least partly along the named direction, and its migration barrier is its highest point over that defect's lowest form. A guest and its vacancy or extra atom travel together, within about half the cell's width, so routes on which they part are left out. Of the host's atoms only N was sent from site to site, so forms and routes with antisites weren't sought, though any that turned up count. They could raise or lower the barrier. Each migration barrier counts from the lowest state in its own cell, so where the boundary binds the mover it can have a higher one than the crystal and still carry more.", "known_errors": "In random cases without a gap, a second search, twice as hard and on another potential, changed the easiest direction's value by 0.03 eV on average (2% of the mean value), and by over 0.1 eV in 4 of 32, and the other direction's by 0.02 eV on average (1% of the mean value), and by over 0.1 eV in 3 of 32. In tests, mostly of metals' grain boundaries, a new search in a cell of about twice the area changed the easiest direction's value by 0.15 eV on average (8% of the mean value), and by over 0.1 eV in 7 of 12, and the other direction's by 0.13 eV on average (6% of the mean value), and by over 0.1 eV in 3 of 11. One ordered boundary or interface at 0 K isn't a real one, which is more disordered and has many routes.", "lab_check": "Too few measurements could be compared to pass or fail our migration barriers in conducting compounds. The mean error of r²SCAN was 1.56 eV for 3 loosely measured activation energies of guests in films of TiN (205% of their size, with all of ours too high). Such measurements disagree widely, and a film may have open gaps between its grains.", "clean_boundary": {"method": "r²SCAN", "crystal": "rock salt", "sigma": 13, "disorientation_deg": 22.62, "energy_J_m2": 2.165, "excess_volume_A": 1.24, "work_of_separation_J_m2": 1.45, "roomiest_hole_radius_A": 2.83, "roomiest_hole_radius_in_the_bulk_A": 1.83, "repeat_in_coincidence_cells": 1, "found_by": "A search of 475 trials on interatomic potentials, ranked by the learned PET-MAD, varied the grains' slide, the boundary's number of atoms and its repeat, at the crystal's composition. r²SCAN relaxed the lowest candidates, and this is the lowest of those that ended soundly, or the simplest that ties with it."}, "doubts": ["Some of these results are doubtful; see the notes after them."], "in_the_perfect_crystal": [{"defect": "Cu in place of N, with one N vacancy", "searched": {"PET-MAD": {"starts": 20, "forms": 8, "paths": 25}, "r²SCAN": {"forms": 5, "paths": 2}}, "forms": [{"form": "A", "Cu": {"neighbours_A": {"Ti": [2.28, 2.29, 2.29, 2.29, 2.29, 2.29]}, "next_atom_beyond_those_A": 3.01, "Voronoi_volume_A3": 11.6, "from_the_nearest_N_site_A": 0.0}, "emptiest_N_site_before_it_was_emptied": {"neighbours_A": {"Ti": [2.12, 2.12, 2.12, 2.12, 2.12, 2.12]}, "next_atom_beyond_those_A": 2.99, "Voronoi_volume_A3": 9.5}, "nearest_atom_to_that_site_now_A": 2.18, "Cu_to_that_A": 6.69, "over_the_lowest_form_eV": {"r²SCAN": 0.0}}, {"form": "B", "Cu": {"neighbours_A": {"Ti": [2.28, 2.28, 2.29, 2.29, 2.29, 2.29]}, "next_atom_beyond_those_A": 3.0, "Voronoi_volume_A3": 11.6, "from_the_nearest_N_site_A": 0.0}, "emptiest_N_site_before_it_was_emptied": {"neighbours_A": {"Ti": [2.12, 2.12, 2.12, 2.12, 2.12, 2.12]}, "next_atom_beyond_those_A": 2.99, "Voronoi_volume_A3": 9.5}, "nearest_atom_to_that_site_now_A": 2.18, "Cu_to_that_A": 5.18, "over_the_lowest_form_eV": {"r²SCAN": 0.02}}, {"form": "C", "Cu": {"neighbours_A": {"Ti": [2.28, 2.28, 2.28, 2.29, 2.29, 2.29]}, "next_atom_beyond_those_A": 3.01, "Voronoi_volume_A3": 11.6, "from_the_nearest_N_site_A": 0.0}, "emptiest_N_site_before_it_was_emptied": {"neighbours_A": {"Ti": [2.12, 2.12, 2.12, 2.12, 2.12, 2.12]}, "next_atom_beyond_those_A": 2.99, "Voronoi_volume_A3": 9.5}, "nearest_atom_to_that_site_now_A": 2.18, "Cu_to_that_A": 7.33, "over_the_lowest_form_eV": {"r²SCAN": 0.05}}, {"form": "D", "Cu": {"neighbours_A": {"Ti": [2.26, 2.26, 2.28, 2.28, 2.34, 2.34]}, "next_atom_beyond_those_A": 2.96, "Voronoi_volume_A3": 11.8, "from_the_nearest_N_site_A": 0.09, "Bader_charge_e": -1.22}, "emptiest_N_site_before_it_was_emptied": {"neighbours_A": {"Ti": [2.12, 2.12, 2.12, 2.12, 2.12, 2.12]}, "next_atom_beyond_those_A": 2.99, "Voronoi_volume_A3": 9.5}, "nearest_atom_to_that_site_now_A": 2.17, "Cu_to_that_A": 2.9, "over_the_lowest_form_eV": {"r²SCAN": 0.09}}], "main_hops": [{"hop": 1, "between_forms": ["D", "D"], "atoms_that_move_A": [["Cu", 2.81]], "Cu_at_the_top": {"neighbours_A": {"Ti": [2.1, 2.1, 2.35, 2.35], "N": [2.11, 2.11]}, "next_atom_beyond_those_A": 3.07, "Voronoi_volume_A3": 12.3, "Bader_charge_e": -0.86}, "top_over_its_two_ends_eV": {"r²SCAN": [1.81, 1.81]}, "top_over_the_lowest_form_eV": {"r²SCAN": 1.9}}, {"hop": 2, "between_forms": ["D", "D"], "atoms_that_move_A": [["N", 3.0]], "N_at_the_top": {"neighbours_A": {"Ti": [1.87, 1.91, 2.02, 2.35], "Cu": [1.89], "N": [2.4]}, "next_atom_beyond_those_A": 3.16, "Voronoi_volume_A3": 10.4, "Bader_charge_e": -1.61}, "top_over_its_two_ends_eV": {"r²SCAN": [2.82, 2.82]}, "top_over_the_lowest_form_eV": {"r²SCAN": 2.92}}], "lowest_route_in_any_direction": {"hops_in_a_repeat": 4, "repeat_A": 3.0, "highest_hop": 2, "migration_barrier_eV": {"r²SCAN": 2.92, "PBEsol": 2.84, "RPBE": 2.56}}}], "at_the_boundary": [{"defect": "Cu in place of N, with one N vacancy", "searched": {"PET-MAD": {"starts": 192, "forms": 254, "paths": 939}, "r²SCAN": {"forms": 57, "paths": 27, "further_tops_looked_at": 53}}, "forms": [{"form": "A", "Cu": {"height_A": 0.96, "neighbours_A": {"Ti": [2.53, 2.69, 2.79, 2.79, 2.92, 3.02, 3.02], "N": [3.24, 3.25]}, "next_atom_beyond_those_A": 3.45, "Voronoi_volume_A3": 22.4, "from_the_nearest_N_site_A": 1.65, "Bader_charge_e": -1.3}, "emptiest_N_site_before_it_was_emptied": {"height_A": 0.96, "neighbours_A": {"Ti": [1.93, 1.99, 2.12, 2.12, 2.16]}, "next_atom_beyond_those_A": 2.83, "Voronoi_volume_A3": 12.1}, "nearest_atom_to_that_site_now_A": 1.87, "Cu_to_that_A": 1.98, "over_the_lowest_form_eV": {"r²SCAN": 0.0}}, {"form": "B", "Cu": {"height_A": 0.67, "neighbours_A": {"N": [1.95]}, "next_atom_beyond_those_A": 2.5, "Voronoi_volume_A3": 20.8, "from_the_nearest_N_site_A": 1.91, "Bader_charge_e": -0.75}, "emptiest_N_site_before_it_was_emptied": {"height_A": 1.57, "neighbours_A": {"Ti": [2.06, 2.08, 2.12, 2.12, 2.22]}, "next_atom_beyond_those_A": 2.96, "Voronoi_volume_A3": 12.8}, "nearest_atom_to_that_site_now_A": 2.16, "Cu_to_that_A": 5.64, "over_the_lowest_form_eV": {"r²SCAN": 0.16}}, {"form": "C", "Cu": {"height_A": 0.66, "neighbours_A": {"N": [1.95]}, "next_atom_beyond_those_A": 2.48, "Voronoi_volume_A3": 21.2, "from_the_nearest_N_site_A": 1.94, "Bader_charge_e": -0.77}, "emptiest_N_site_before_it_was_emptied": {"height_A": 2.49, "neighbours_A": {"Ti": [2.06, 2.07, 2.12, 2.12, 2.14]}, "next_atom_beyond_those_A": 2.94, "Voronoi_volume_A3": 14.2}, "nearest_atom_to_that_site_now_A": 2.15, "Cu_to_that_A": 3.85, "over_the_lowest_form_eV": {"r²SCAN": 0.32}}, {"form": "D", "Cu": {"height_A": 0.91, "neighbours_A": {"N": [2.07]}, "next_atom_beyond_those_A": 2.67, "Voronoi_volume_A3": 21.6, "from_the_nearest_N_site_A": 1.64, "Bader_charge_e": -0.87}, "emptiest_N_site_before_it_was_emptied": {"height_A": 0.96, "neighbours_A": {"Ti": [1.93, 1.99, 2.12, 2.12, 2.16]}, "next_atom_beyond_those_A": 2.83, "Voronoi_volume_A3": 12.1}, "nearest_atom_to_that_site_now_A": 1.89, "Cu_to_that_A": 3.53, "over_the_lowest_form_eV": {"r²SCAN": 0.35}}, {"form": "E", "Cu": {"height_A": 0.67, "neighbours_A": {"N": [1.95]}, "next_atom_beyond_those_A": 2.49, "Voronoi_volume_A3": 20.8, "from_the_nearest_N_site_A": 1.91, "Bader_charge_e": -0.74}, "emptiest_N_site_before_it_was_emptied": {"height_A": 2.01, "neighbours_A": {"Ti": [2.04, 2.07, 2.12, 2.12, 2.19]}, "next_atom_beyond_those_A": 2.96, "Voronoi_volume_A3": 15.2}, "nearest_atom_to_that_site_now_A": 2.12, "Cu_to_that_A": 5.69, "over_the_lowest_form_eV": {"r²SCAN": 0.51}}, {"form": "F", "Cu": {"height_A": 0.7, "neighbours_A": {"Ti": [2.38, 2.42, 2.45, 2.49, 2.49]}, "next_atom_beyond_those_A": 3.04, "Voronoi_volume_A3": 16.8, "from_the_nearest_N_site_A": 0.94, "Bader_charge_e": -1.15}, "emptiest_N_site_before_it_was_emptied": {"height_A": 3.28, "neighbours_A": {"Ti": [2.1, 2.11, 2.11, 2.12, 2.12, 2.21]}, "next_atom_beyond_those_A": 2.83, "Voronoi_volume_A3": 9.6}, "nearest_atom_to_that_site_now_A": 2.17, "Cu_to_that_A": 3.9, "over_the_lowest_form_eV": {"r²SCAN": 1.86}}, {"form": "G", "Cu": {"height_A": 1.06, "neighbours_A": {"Ti": [2.25, 2.3, 2.3, 2.34, 2.43, 2.44]}, "next_atom_beyond_those_A": 2.92, "Voronoi_volume_A3": 12.7, "from_the_nearest_N_site_A": 0.09, "Bader_charge_e": -1.3}, "emptiest_N_site_before_it_was_emptied": {"height_A": 3.28, "neighbours_A": {"Ti": [2.1, 2.11, 2.11, 2.12, 2.12, 2.21]}, "next_atom_beyond_those_A": 2.83, "Voronoi_volume_A3": 9.6}, "nearest_atom_to_that_site_now_A": 2.14, "Cu_to_that_A": 3.06, "over_the_lowest_form_eV": {"r²SCAN": 3.3}}, {"form": "H", "Cu": {"height_A": 0.96, "neighbours_A": {"Ti": [2.24, 2.32, 2.32, 2.35, 2.44, 2.47]}, "next_atom_beyond_those_A": 2.82, "Voronoi_volume_A3": 12.8, "from_the_nearest_N_site_A": 0.22, "Bader_charge_e": -1.34, "moment_muB": 0.0}, "emptiest_N_site_before_it_was_emptied": {"height_A": 0.96, "neighbours_A": {"Ti": [1.93, 1.99, 2.12, 2.12, 2.16]}, "next_atom_beyond_those_A": 2.83, "Voronoi_volume_A3": 12.1}, "nearest_atom_to_that_site_now_A": 1.9, "Cu_to_that_A": 2.83, "over_the_lowest_form_eV": {"r²SCAN": 3.33}}, {"form": "I", "Cu": {"height_A": 3.03, "neighbours_A": {"Ti": [2.29, 2.29, 2.31, 2.31, 2.36, 2.51], "N": [2.63]}, "next_atom_beyond_those_A": 2.98, "Voronoi_volume_A3": 12.1, "from_the_nearest_N_site_A": 0.25, "Bader_charge_e": -1.2}, "emptiest_N_site_before_it_was_emptied": {"height_A": 1.57, "neighbours_A": {"Ti": [2.06, 2.08, 2.12, 2.12, 2.22]}, "next_atom_beyond_those_A": 2.96, "Voronoi_volume_A3": 12.8}, "nearest_atom_to_that_site_now_A": 2.08, "Cu_to_that_A": 2.92, "over_the_lowest_form_eV": {"r²SCAN": 3.6}}], "main_hops": [{"hop": 1, "between_forms": ["C", "D"], "atoms_that_move_A": [["Cu", 2.62]], "Cu_at_the_top": {"height_A": 0.0, "neighbours_A": {"Ti": [2.59, 2.77, 2.78, 2.78], "N": [2.67, 2.72]}, "next_atom_beyond_those_A": 3.27, "Voronoi_volume_A3": 23.4, "Bader_charge_e": -0.67}, "top_over_its_two_ends_eV": {"r²SCAN": [0.72, 0.69]}, "top_over_the_lowest_form_eV": {"r²SCAN": 1.04}}, {"hop": 2, "between_forms": ["E", "C"], "atoms_that_move_A": [["N", 2.87]], "N_at_the_top": {"height_A": 1.33, "neighbours_A": {"Ti": [1.84, 1.85]}, "next_atom_beyond_those_A": 3.34, "Voronoi_volume_A3": 22.3, "Bader_charge_e": -1.5}, "top_over_its_two_ends_eV": {"r²SCAN": [1.96, 2.15]}, "top_over_the_lowest_form_eV": {"r²SCAN": 2.47}}, {"hop": 3, "between_forms": ["E", "B"], "atoms_that_move_A": [["N", 2.89]], "N_at_the_top": {"height_A": 0.72, "neighbours_A": {"Ti": [1.87, 1.88]}, "next_atom_beyond_those_A": 2.9, "Voronoi_volume_A3": 19.4, "Bader_charge_e": -1.56}, "top_over_its_two_ends_eV": {"r²SCAN": [2.03, 2.37]}, "top_over_the_lowest_form_eV": {"r²SCAN": 2.54}}, {"hop": 4, "between_forms": ["I", "F"], "atoms_that_move_A": [["Cu", 3.71]], "Cu_at_the_top": {"height_A": 2.33, "neighbours_A": {"N": [2.1, 2.12], "Ti": [2.12, 2.14, 2.33, 2.41]}, "next_atom_beyond_those_A": 3.09, "Voronoi_volume_A3": 13.1, "Bader_charge_e": -0.91}, "top_over_its_two_ends_eV": {"r²SCAN": [1.91, 3.65]}, "top_over_the_lowest_form_eV": {"r²SCAN": 5.51}}, {"hop": 5, "between_forms": ["H", "G"], "atoms_that_move_A": [["N", 2.82]], "N_at_the_top": {"height_A": 2.09, "neighbours_A": {"Ti": [1.93, 2.02, 2.19], "Cu": [1.98]}, "next_atom_beyond_those_A": 2.64, "Voronoi_volume_A3": 11.7, "Bader_charge_e": -1.63}, "top_over_its_two_ends_eV": {"r²SCAN": [2.39, 2.42]}, "top_over_the_lowest_form_eV": {"r²SCAN": 5.72}}], "lowest_route_along_[001]": {"hops_in_a_repeat": 12, "repeat_A": {"[001]": 4.23, "[1-50]": 0.0}, "highest_hop": 3, "migration_barrier_eV": {"r²SCAN": 2.54, "PBEsol": 2.53, "RPBE": 2.37}}, "lowest_route_along_[1-50]": {"hops_in_a_repeat": 25, "repeat_A": {"[001]": 0.0, "[1-50]": 10.79}, "highest_hop": 5, "migration_barrier_eV": {"r²SCAN": 5.72, "PBEsol": 5.61, "RPBE": 5.17}}}], "result": {"in the perfect crystal": {"migration_barrier_eV": {"r²SCAN": 2.92, "PBEsol": 2.84, "RPBE": 2.56}}, "along [001]": {"migration_barrier_eV": {"r²SCAN": 2.54, "PBEsol": 2.53, "RPBE": 2.37}}, "along [1-50]": {"migration_barrier_eV": {"r²SCAN": 5.72, "PBEsol": 5.61, "RPBE": 5.17}}, "segregation_energy_eV_negative_if_bound": {"r²SCAN": -4.23, "PBEsol": -4.04, "RPBE": -3.7}, "easiest_top_over_the_lowest_state_in_the_perfect_crystal_eV": {"r²SCAN": -1.69, "PBEsol": -1.51, "RPBE": -1.33}, "easiest_direction_less_the_perfect_crystal_eV": {"r²SCAN": -0.38, "PBEsol": -0.3, "RPBE": -0.2}, "agreement": "The methods agree on the sign. In r²SCAN, PBEsol and RPBE the migration barrier is lower along the boundary. They span 0.18 eV, or 47% of the largest.", "with_the_segregation_energy_counted": {"about": "That difference plus the segregation energy is the change in the activation energy of the flux that this defect carries, while it's dilute and in equilibrium with the perfect crystal. A strongly bound one soon fills its sites, and then gains less. Another defect may carry more.", "easiest_direction_less_the_perfect_crystal_eV": {"r²SCAN": -4.61, "PBEsol": -4.35, "RPBE": -3.9}, "agreement": "The methods agree on the sign. In r²SCAN, PBEsol and RPBE that flux has a lower activation energy along the boundary. They span 0.71 eV, or 15% of the largest."}, "log10_rates": {"about": "The common logarithm of (kT/h) exp(−E/kT), per second, with that migration barrier as E. The prefactor is assumed, and entropies and correlation are left out, so it may be off by a few powers of ten. It's for a defect that is already there.", "at_100_C": {"easiest direction": {"r²SCAN": -21.4, "PBEsol": -21.3, "RPBE": -19.1, "spread": 2.3}, "perfect crystal": {"r²SCAN": -26.5, "PBEsol": -25.5, "RPBE": -21.7, "spread": 4.8}}, "at_400_C": {"easiest direction": {"r²SCAN": -5.9, "PBEsol": -5.8, "RPBE": -4.6, "spread": 1.3}, "perfect crystal": {"r²SCAN": -8.7, "PBEsol": -8.1, "RPBE": -6.0, "spread": 2.7}}}}, "structures": {"of": "Cu in place of N, with one N vacancy, at the boundary, relaxed in r²SCAN", "cell_A": [[8.4644, 0.0, 0.0], [4.2322, 10.79, 0.0], [0.0, 0.0, 26.5496]], "boundary_at_z_A": 13.27, "symbols": "Ti Ti Ti Ti Ti Ti Ti Ti Ti Ti Ti Ti N N N N N N N N N N N N Ti Ti Ti Ti Ti Ti Ti Ti Ti Ti Ti Ti Ti Ti Ti Ti Ti Ti Ti Ti Ti Ti Ti Ti Ti Ti Ti Ti Ti Ti Ti Ti Ti Ti Ti Ti Ti Ti Ti Ti Ti Ti Ti Ti Ti Ti Ti Ti Ti Ti Ti Ti Ti Ti Ti Ti Ti Ti Ti Ti Ti Ti Ti Ti Ti Ti Ti Ti Ti Ti Ti Ti Ti Ti Ti Ti Ti Ti Ti Ti Ti Ti Ti Ti Ti Ti Ti Ti Ti Ti Ti Ti Ti Ti Ti Ti Ti Ti Ti Ti Ti Ti Ti Ti N N N N N N N N N N N N N N N N N N N N N N N N N N N N N N N N N N N N N N N N N N N N N N N N N N N N N N N N N N N N N N N N N N N N N N N N N N N N N N N N N N N N N N N N N N N N N N N N N N N N N N Cu", "lowest_form_A": [[3.17, 7.29, 0.97], [1.06, 5.28, 1.25], [3.17, 3.27, 1.74], [1.06, 3.27, 24.81], [3.17, 5.28, 25.3], [1.06, 7.29, 25.58], [7.41, 7.29, 0.97], [5.29, 5.28, 1.25], [7.41, 3.27, 1.74], [5.29, 3.27, 24.81], [7.41, 5.28, 25.3], [5.29, 7.29, 25.58], [1.06, 7.42, 0.96], [3.17, 5.31, 1.12], [1.06, 3.24, 1.57], [3.17, 3.24, 24.98], [1.06, 5.31, 25.43], [3.17, 7.42, 25.59], [5.29, 7.42, 0.96], [7.41, 5.31, 1.12], [5.29, 3.24, 1.57], [7.41, 3.24, 24.98], [5.29, 5.31, 25.43], [7.41, 7.42, 25.59], [1.06, 1.26, 2.21], [3.17, 10.06, 2.63], [1.06, 7.97, 2.88], [3.18, 5.81, 3.34], [1.06, 3.75, 3.74], [3.17, 1.68, 4.18], [1.06, 10.37, 4.63], [3.18, 8.3, 4.98], [1.06, 6.23, 5.38], [3.17, 4.15, 5.78], [1.06, 2.1, 6.22], [3.18, 0.0, 6.66], [1.06, 8.72, 7.11], [3.18, 6.66, 7.53], [1.06, 4.58, 7.92], [3.16, 2.5, 8.35], [1.06, 0.42, 8.66], [3.2, 9.15, 9.15], [1.06, 7.02, 9.56], [3.16, 4.98, 9.99], [1.06, 2.98, 10.35], [3.28, 0.76, 10.75], [1.06, 9.51, 11.12], [3.17, 7.52, 11.58], [1.06, 5.56, 12.13], [3.29, 3.42, 12.3], [1.06, 3.33, 14.18], [3.13, 5.48, 14.42], [1.06, 7.5, 14.97], [3.17, 9.52, 15.43], [1.06, 0.71, 15.79], [3.17, 2.8, 16.11], [1.06, 4.96, 16.53], [3.18, 7.02, 16.98], [1.06, 9.09, 17.41], [3.16, 0.4, 17.85], [1.06, 2.48, 18.19], [3.17, 4.55, 18.63], [1.06, 6.63, 19.02], [3.17, 8.69, 19.44], [1.06, -0.01, 19.89], [3.17, 2.07, 20.35], [1.06, 4.13, 20.76], [3.17, 6.21, 21.17], [1.06, 8.28, 21.57], [3.17, 10.36, 21.92], [1.06, 1.67, 22.37], [3.17, 3.74, 22.8], [1.06, 5.8, 23.2], [3.18, 7.96, 23.67], [1.06, 10.05, 23.92], [3.17, 1.25, 24.34], [5.29, 1.26, 2.2], [7.41, 10.06, 2.63], [5.29, 7.97, 2.88], [7.41, 5.81, 3.34], [5.29, 3.75, 3.75], [7.41, 1.68, 4.18], [5.29, 10.38, 4.64], [7.4, 8.3, 4.98], [5.29, 6.23, 5.37], [7.41, 4.15, 5.78], [5.29, 2.09, 6.21], [7.4, 0.0, 6.67], [5.29, 8.71, 7.12], [7.4, 6.66, 7.53], [5.29, 4.59, 7.9], [7.42, 2.5, 8.35], [5.29, 0.42, 8.68], [7.38, 9.15, 9.15], [5.29, 7.07, 9.57], [7.42, 4.98, 9.99], [5.29, 2.87, 10.35], [7.3, 0.76, 10.75], [5.29, 9.48, 11.21], [7.41, 7.52, 11.58], [5.29, 5.54, 12.08], [7.29, 3.41, 12.3], [5.29, 3.48, 14.26], [7.45, 5.48, 14.42], [5.29, 7.49, 14.98], [7.41, 9.52, 15.43], [5.29, 0.7, 15.86], [7.41, 2.8, 16.11], [5.29, 4.99, 16.6], [7.4, 7.02, 16.98], [5.29, 9.1, 17.41], [7.42, 0.4, 17.85], [5.29, 2.48, 18.21], [7.42, 4.55, 18.62], [5.29, 6.63, 19.02], [7.41, 8.69, 19.44], [5.29, -0.02, 19.89], [7.41, 2.07, 20.35], [5.29, 4.14, 20.75], [7.41, 6.21, 21.17], [5.29, 8.28, 21.57], [7.41, 10.36, 21.92], [5.29, 1.67, 22.37], [7.41, 3.74, 22.8], [5.29, 5.79, 23.21], [7.41, 7.96, 23.67], [5.29, 10.05, 23.92], [7.41, 1.25, 24.34], [3.17, 1.22, 2.03], [1.06, 10.01, 2.52], [3.18, 7.92, 2.93], [1.06, 5.8, 3.3], [3.17, 3.73, 3.7], [1.06, 1.66, 4.16], [3.17, 10.39, 4.6], [1.06, 8.31, 5.02], [3.18, 6.24, 5.42], [1.06, 4.17, 5.83], [3.17, 2.09, 6.25], [1.06, 0.01, 6.68], [3.17, 8.72, 7.08], [1.06, 6.64, 7.48], [3.18, 4.57, 7.89], [1.06, 2.5, 8.32], [3.18, 0.43, 8.75], [1.06, 9.13, 9.17], [3.18, 7.08, 9.61], [1.06, 5.0, 10.04], [3.17, 2.88, 10.35], [3.18, 9.58, 11.29], [1.06, 7.54, 11.76], [3.18, 5.45, 12.17], [3.18, 3.34, 14.22], [1.06, 5.41, 14.34], [3.18, 7.52, 14.81], [1.06, 9.54, 15.26], [3.18, 0.77, 15.76], [1.06, 2.85, 16.14], [3.17, 4.97, 16.53], [1.06, 7.04, 16.93], [3.17, 9.11, 17.38], [1.06, 0.39, 17.8], [3.17, 2.47, 18.25], [1.06, 4.55, 18.64], [3.17, 6.62, 19.06], [1.06, 8.69, 19.48], [3.17, -0.01, 19.89], [1.06, 2.07, 20.29], [3.17, 4.14, 20.72], [1.06, 6.21, 21.12], [3.18, 8.3, 21.54], [1.06, 10.37, 21.96], [3.17, 1.65, 22.4], [1.06, 3.72, 22.85], [3.17, 5.79, 23.26], [1.06, 7.91, 23.62], [3.18, 10.0, 24.04], [1.06, 1.22, 24.52], [7.41, 1.22, 2.03], [5.29, 10.01, 2.53], [7.41, 7.92, 2.93], [5.29, 5.8, 3.29], [7.41, 3.73, 3.7], [5.29, 1.66, 4.15], [7.41, 10.39, 4.6], [5.29, 8.31, 5.02], [7.41, 6.24, 5.42], [5.29, 4.17, 5.83], [7.41, 2.09, 6.25], [5.29, 0.01, 6.66], [7.41, 8.72, 7.08], [5.29, 6.64, 7.48], [7.41, 4.57, 7.89], [5.29, 2.5, 8.28], [7.41, 0.43, 8.75], [5.29, 9.15, 9.21], [7.41, 7.08, 9.61], [5.29, 5.01, 10.0], [7.41, 2.88, 10.35], [5.29, 0.79, 10.81], [7.4, 9.59, 11.29], [5.29, 7.56, 11.76], [7.4, 5.44, 12.17], [5.29, 3.36, 12.31], [7.41, 3.34, 14.22], [5.29, 5.45, 14.39], [7.41, 7.52, 14.81], [5.29, 9.54, 15.27], [7.4, 0.77, 15.76], [5.29, 2.85, 16.19], [7.41, 4.97, 16.53], [5.29, 7.05, 16.94], [7.41, 9.11, 17.38], [5.29, 0.39, 17.83], [7.41, 2.47, 18.25], [5.29, 4.55, 18.66], [7.41, 6.62, 19.06], [5.29, 8.69, 19.48], [7.41, -0.01, 19.89], [5.29, 2.07, 20.3], [7.41, 4.14, 20.72], [5.29, 6.22, 21.13], [7.41, 8.3, 21.54], [5.29, 10.37, 21.96], [7.41, 1.65, 22.4], [5.29, 3.72, 22.84], [7.41, 5.79, 23.26], [5.29, 7.91, 23.62], [7.41, 10.0, 24.04], [5.29, 1.22, 24.52], [1.06, 1.39, 12.32]], "top_of_the_easiest_route_A": [[3.17, 7.29, 0.97], [1.06, 5.28, 1.25], [3.17, 3.27, 1.74], [1.06, 3.27, 24.81], [3.17, 5.28, 25.3], [1.06, 7.29, 25.58], [7.41, 7.29, 0.97], [5.29, 5.28, 1.25], [7.41, 3.27, 1.74], [5.29, 3.27, 24.81], [7.41, 5.28, 25.3], [5.29, 7.29, 25.58], [1.06, 7.42, 0.96], [3.17, 5.31, 1.12], [1.06, 3.24, 1.57], [3.17, 3.24, 24.98], [1.06, 5.31, 25.43], [3.17, 7.42, 25.59], [5.29, 7.42, 0.96], [7.41, 5.31, 1.12], [5.29, 3.24, 1.57], [7.41, 3.24, 24.98], [5.29, 5.31, 25.43], [7.41, 7.42, 25.59], [1.06, 1.26, 2.21], [3.18, 10.06, 2.63], [1.06, 7.97, 2.88], [3.17, 5.8, 3.35], [1.06, 3.74, 3.74], [3.17, 1.68, 4.18], [1.06, 10.37, 4.63], [3.18, 8.29, 4.98], [1.06, 6.22, 5.38], [3.17, 4.14, 5.78], [1.06, 2.08, 6.21], [3.17, -0.0, 6.64], [1.06, 8.71, 7.11], [3.18, 6.65, 7.52], [1.06, 4.57, 7.94], [3.18, 2.5, 8.35], [1.06, 0.42, 8.73], [3.17, 9.12, 9.14], [1.05, 7.02, 9.55], [3.17, 4.99, 9.98], [1.06, 2.88, 10.34], [3.2, 0.74, 10.73], [1.04, 9.51, 11.16], [3.18, 7.5, 11.55], [1.06, 5.55, 12.08], [3.29, 3.42, 12.31], [1.07, 3.38, 14.22], [3.14, 5.49, 14.44], [1.08, 7.55, 14.83], [3.3, 9.56, 15.44], [1.05, 0.76, 15.75], [3.17, 2.81, 16.12], [1.03, 5.03, 16.55], [3.13, 7.07, 16.99], [1.03, 9.09, 17.47], [3.17, 0.38, 17.83], [1.07, 2.5, 18.2], [3.16, 4.58, 18.62], [1.06, 6.63, 19.03], [3.18, 8.71, 19.44], [1.06, 0.01, 19.88], [3.17, 2.08, 20.35], [1.06, 4.14, 20.76], [3.18, 6.22, 21.18], [1.06, 8.29, 21.57], [3.18, 10.37, 21.92], [1.06, 1.68, 22.36], [3.17, 3.74, 22.8], [1.06, 5.8, 23.21], [3.18, 7.97, 23.67], [1.06, 10.06, 23.92], [3.18, 1.26, 24.34], [5.29, 1.26, 2.2], [7.41, 10.06, 2.63], [5.29, 7.97, 2.88], [7.41, 5.8, 3.35], [5.29, 3.74, 3.74], [7.41, 1.68, 4.18], [5.29, 10.37, 4.63], [7.41, 8.29, 4.98], [5.29, 6.22, 5.38], [7.41, 4.14, 5.78], [5.29, 2.08, 6.21], [7.41, -0.01, 6.65], [5.29, 8.7, 7.1], [7.41, 6.64, 7.5], [5.29, 4.58, 7.92], [7.4, 2.49, 8.35], [5.29, 0.4, 8.7], [7.41, 9.11, 9.14], [5.31, 7.04, 9.56], [7.42, 5.0, 10.01], [5.29, 2.82, 10.37], [7.37, 0.73, 10.74], [5.29, 9.52, 11.14], [7.44, 7.54, 11.66], [5.3, 5.54, 12.08], [7.29, 3.41, 12.31], [5.27, 3.52, 14.27], [7.43, 5.4, 14.43], [5.16, 7.47, 14.97], [7.38, 9.59, 15.29], [5.3, 0.82, 15.9], [7.41, 2.82, 16.13], [5.31, 5.01, 16.6], [7.43, 7.06, 17.04], [5.34, 9.11, 17.4], [7.42, 0.41, 17.85], [5.28, 2.5, 18.24], [7.41, 4.57, 18.62], [5.28, 6.64, 19.02], [7.4, 8.71, 19.44], [5.3, 0.01, 19.89], [7.41, 2.08, 20.34], [5.29, 4.15, 20.76], [7.4, 6.23, 21.17], [5.29, 8.29, 21.58], [7.4, 10.37, 21.92], [5.29, 1.68, 22.37], [7.41, 3.74, 22.81], [5.29, 5.8, 23.21], [7.41, 7.97, 23.67], [5.29, 10.06, 23.92], [7.41, 1.26, 24.34], [3.18, 1.22, 2.03], [1.06, 10.0, 2.51], [3.17, 7.92, 2.93], [1.06, 5.8, 3.29], [3.17, 3.72, 3.7], [1.06, 1.66, 4.16], [3.17, 10.38, 4.59], [1.06, 8.3, 5.01], [3.18, 6.22, 5.42], [1.06, 4.16, 5.83], [3.18, 2.08, 6.25], [1.06, 0.0, 6.67], [3.17, 8.71, 7.07], [1.06, 6.63, 7.47], [3.18, 4.57, 7.89], [1.06, 2.49, 8.31], [3.17, 0.41, 8.74], [1.06, 9.12, 9.18], [3.18, 7.06, 9.6], [1.06, 4.98, 10.04], [3.17, 2.88, 10.36], [1.05, 0.78, 10.78], [3.17, 9.55, 11.28], [1.09, 7.49, 11.65], [3.18, 5.44, 12.16], [3.17, 3.39, 14.23], [1.04, 5.49, 14.35], [3.14, 7.57, 14.8], [3.2, 0.78, 15.73], [1.06, 2.89, 16.15], [3.16, 5.0, 16.54], [1.05, 7.09, 16.92], [3.19, 9.14, 17.38], [1.06, 0.41, 17.79], [3.17, 2.48, 18.25], [1.06, 4.56, 18.65], [3.17, 6.64, 19.07], [1.06, 8.71, 19.48], [3.18, 0.0, 19.88], [1.06, 2.09, 20.29], [3.17, 4.16, 20.72], [1.06, 6.22, 21.13], [3.18, 8.3, 21.54], [1.06, 10.38, 21.96], [3.17, 1.66, 22.4], [1.06, 3.72, 22.85], [3.17, 5.8, 23.26], [1.06, 7.92, 23.61], [3.17, 10.0, 24.03], [1.06, 1.22, 24.51], [7.41, 1.22, 2.03], [5.29, 10.0, 2.51], [7.41, 7.92, 2.93], [5.29, 5.8, 3.29], [7.41, 3.72, 3.7], [5.29, 1.66, 4.15], [7.41, 10.38, 4.59], [5.29, 8.3, 5.01], [7.41, 6.22, 5.42], [5.29, 4.16, 5.83], [7.41, 2.08, 6.25], [5.29, -0.0, 6.66], [7.41, 8.71, 7.07], [5.29, 6.63, 7.48], [7.41, 4.57, 7.9], [5.29, 2.48, 8.28], [7.4, 0.41, 8.74], [5.29, 9.13, 9.18], [7.41, 7.07, 9.62], [5.3, 5.0, 10.01], [7.41, 2.88, 10.36], [5.28, 0.78, 10.81], [7.4, 9.56, 11.22], [5.29, 7.56, 11.75], [7.41, 5.44, 12.18], [5.29, 3.34, 12.32], [7.41, 3.39, 14.24], [5.3, 5.5, 14.38], [8.53, 8.89, 13.99], [5.31, 9.54, 15.25], [7.37, 0.77, 15.72], [5.29, 2.87, 16.2], [7.4, 5.0, 16.54], [5.27, 7.06, 16.94], [7.42, 9.12, 17.35], [5.29, 0.41, 17.83], [7.41, 2.48, 18.25], [5.29, 4.57, 18.67], [7.4, 6.63, 19.07], [5.29, 8.71, 19.48], [7.41, 0.0, 19.89], [5.29, 2.09, 20.3], [7.41, 4.16, 20.72], [5.29, 6.22, 21.13], [7.4, 8.31, 21.54], [5.29, 10.38, 21.95], [7.41, 1.66, 22.4], [5.29, 3.73, 22.85], [7.41, 5.8, 23.25], [5.29, 7.92, 23.62], [7.41, 10.0, 24.04], [5.29, 1.22, 24.52], [1.05, 1.48, 12.6]]}, "notes_on_the_results": {"doubts": ["For Cu in place of N, with one N vacancy, at the boundary: its route along [1-50] passes a form with an atom on another element's site, and such routes weren't sought systematically."]}, "run_times": ["search for forms and paths on the learned potential PET-MAD, 2 runs (231 atoms): 45 to 9,083 s each on 16 vCPUs (AMD EPYC, AMD EPYC 9755).", "r²SCAN relaxations of forms, paths and saddles in the DFT code, 83 runs (231 atoms): 419 to 10,305 s each on 16 vCPUs (AMD EPYC, AMD EPYC 9755, Intel Xeon).", "search for forms and paths on the learned potential PET-MAD, 21 runs (127 to 231 atoms): 2 to 4,098 s each on 8 vCPUs (AMD EPYC, AMD EPYC 9755).", "r²SCAN relaxations of forms, paths and saddles in the DFT code, 35 runs (231 atoms): 13 to 62 s each on one H100.", "force constants on the learned potential PET-MAD, from which DFT's optimiser starts, 13 runs (231 atoms): 50 to 101 s each on 8 vCPUs (AMD EPYC 9755).", "r²SCAN single point, with a search for lower electronic states, in the DFT code, 14 runs (231 atoms): 79 to 145 s each on one H100.", "PBEsol stresses of the perfect crystal, for its lattice, in the DFT code (2 atoms): 5 s on 16 vCPUs (AMD EPYC).", "PBEsol single point, with a search for lower electronic states, in the DFT code, 4 runs (231 to 232 atoms): 42 to 51 s each on one H100.", "RPBE stresses of the perfect crystal, for its lattice, in the DFT code (2 atoms): 5 s on 16 vCPUs (AMD EPYC).", "RPBE single point, with a search for lower electronic states, in the DFT code, 4 runs (231 to 232 atoms): 37 to 48 s each on one H100.", "r²SCAN single point, with a search for lower electronic states, in the DFT code, 7 runs (127 to 232 atoms): 28 to 71 s each on one H200.", "r²SCAN relaxations of forms, paths and saddles in the DFT code, 6 runs (127 atoms): 331 to 1,203 s each on 8 vCPUs (AMD EPYC, Intel Xeon).", "PBEsol single point, with a search for lower electronic states, in the DFT code, 3 runs (127 atoms): 20 to 26 s each on one H200.", "RPBE single point, with a search for lower electronic states, in the DFT code, 3 runs (127 atoms): 19 to 26 s each on one H200.", "r²SCAN single point, with a search for lower electronic states, in the DFT code (128 atoms): 316 s on 16 vCPUs (AMD EPYC).", "PBEsol single point, with a search for lower electronic states, in the DFT code (128 atoms): 151 s on 16 vCPUs (AMD EPYC).", "RPBE single point, with a search for lower electronic states, in the DFT code (128 atoms): 141 s on 16 vCPUs (AMD EPYC)."]}